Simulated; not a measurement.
{"material": "Pbam PbZrO₃(001) on F-43m ZnTe(100)", "family": "junctions of semiconductors and insulators", "design": {"substrate": "ZnTe", "film": "PbZrO3", "fit": 1}, "method": "One abrupt interface between two stoichiometric slabs in vacuum, at 0 K, with the film strained to the substrate. Indices are on the axes of each space group's standard setting. Each crystal was relaxed beforehand in r²SCAN+rVV10 in VASP. The learned potential PET-MAD ranked its faces and endings, and with D3 chose the arrangement, and but for magnetic metals and some other magnets set the film's thinning and inner displacements and each slab's far face, which DFT holds as they are. r²SCAN+rVV10 in our DFT code (PAW, 480 eV, dipole correction) relaxed up to 6 Å on each side of the interface, and the same atoms of each slab alone, for up to three pairs of endings. The values are those of the pair with the highest work of separation less the cost of its two cuts, which is the potential's less what the bare slabs gain in DFT. Band edges are those of the unstrained bulk crystals in HSE06, plus any spin–orbit shift from r²SCAN in VASP, lined up by the atoms' potentials in each slab's middle, and followed to the interface along any field there.", "check_against_measurements": {"summary": "The valence offsets were compared with published measurements on 103 pairs, whatever face was measured, and the conduction offsets on 40, many of them derived from measured gaps. They were 0.91 and 0.93 eV off (root mean square). Half of the valence offsets were within 0.38 eV, but 19 missed by over 1 eV, and the worst by 3.9 eV. Sorted afterwards, those with a face that is said to be made neutral by a partly filled plane, or with a warning of a field, did no better than predicting no change, and those with a gap of over 6 eV were about 1.2 eV off. The work and the dipole are unchecked. About a fifth of the library was added after this comparison: most of its magnets, ordered alloys and semimetals, every crystal of over 24 atoms, and those with Pr, Nd or a noble gas.", "properties": {"valence offset": {"bar": "missed, with a mean error in a change of 0.92 eV, against a bar of 0.35 and 1.76 for predicting no change", "least_change_taken_as_resolved": "0.95 eV"}, "conduction offset": {"bar": "missed, with a mean error in a change of 0.70 eV, against a bar of 0.35 and 1.42 for predicting no change", "least_change_taken_as_resolved": "0.95 eV"}}}, "known_limit": "Our DFT code often warns that a k-mesh, which is shifted off Γ, lacks the crystal's symmetry. For 107 bulk crystals with that warning, the HSE06 gaps were within 0.1 eV of VASP's. Its effect on the slabs is untested.", "warnings": ["Only those faces of PbZrO₃ that have small cells were tried, so it may have one of lower energy.", "Nothing tests how far the two crystals would react in time, or whether this interface could be grown. Other faces, endings or oxygen contents can give very different values."], "caution": "Some of these results are doubtful; see the notes after them.", "substrate": {"formula": "ZnTe", "space_group": "F-43m", "lattice_lengths_A": [6.085, 6.085, 6.085], "face": "(100)", "cells_in_the_ending": 2, "outer_planes_before_relaxing": "Zn, Te₂ at 1.5 Å", "on_the_relaxed_bare_face": "each element's outermost atom lies at a depth of 0.0 Å for Zn and 0.0 Å for Te", "hse06_gap_eV": 2.03, "r2scan_rvv10_gap_without_spin_orbit_coupling_eV": 1.83, "spin_orbit_coupling_included": true, "bare_ionisation_energy_eV": 5.19, "bare_electron_affinity_eV": 3.15}, "film": {"formula": "PbZrO3", "space_group": "Pbam", "lattice_lengths_A": [5.88, 11.804, 8.193], "face": "(001)", "cells_in_the_ending": 1, "outer_planes_before_relaxing": "O₄, Zr₄O₄ at 0.5 Å, Pb₄O₄ at 2.4 Å", "on_the_relaxed_bare_face": "each element's outermost atom lies at a depth of 0.0 Å for O, 0.3 Å for Zr and 1.8 Å for Pb", "note": "The lattice lengths are the unstrained crystal's, and the bare levels the strained film's.", "hse06_gap_eV": 3.53, "r2scan_rvv10_gap_without_spin_orbit_coupling_eV": 3.12, "spin_orbit_coupling_included": true, "bare_ionisation_energy_eV": 5.61, "bare_electron_affinity_eV": 2.07}, "fit": "1 cell of PbZrO₃(001) on 4 of ZnTe(100), with [100] along [001], in 74.1 Å² and 168 atoms; the film is strained by +3.5% and +3.1% in the plane and −2.0% along its normal", "values": {"valence_offset_eV": -1.41, "conduction_offset_eV": 0.09, "work_of_separation_J_per_m2": 1.01, "shortest_distance_across_A": 1.91, "interface_dipole_eV": -1.0, "alignment": "between types I and II, as the two conduction edges are nearly level"}, "standard_errors": {"valence_offset_eV": 0.02, "conduction_offset_eV": 0.02, "interface_dipole_eV": 0.1}, "definitions": {"valence_offset_eV": "The film's valence edge less the substrate's.", "conduction_offset_eV": "The film's conduction edge less the substrate's.", "work_of_separation_J_per_m2": "The energy to part the interface into two relaxed slabs, with the film still strained.", "shortest_distance_across_A": "The shortest distance between an atom of the substrate and one of the film.", "interface_dipole_eV": "How far joining raises the film's levels against the substrate's, from where a common vacuum level puts them.", "standard_errors": "Rough allowances for tied endings, a field in a slab, charge in r²SCAN's bands or a semimetal's gap on the k-mesh. They aren't statistical, and leave out the method's own error."}, "search": ["the learned potential PET-MAD, with D3's dispersion, relaxed 96 placings of 6 pairs of endings, and has a work of separation of 1.03 J/m² for this one", "ZnTe(100) is made neutral by a partly filled outer plane, and ends, before relaxing and in 2 cells of its face, in Zn, Te₂ at 1.5 Å", "PbZrO₃ ends, before relaxing and in one cell of its face, in O₄, Zr₄O₄ at 0.5 Å, Pb₄O₄ at 2.4 Å"], "other_endings": ["in the same DFT with PbZrO₃ ending in Zr₄O₄, O₄ at 0.5 Å, Pb₄O₄ at 2.3 Å, which ranks 0.03 J/m² behind: valence offset −1.46 eV, conduction offset +0.04 eV, dipole −0.79 eV and work of separation 1.00 J/m², with a bare ionisation energy of 5.86 eV for PbZrO₃ and O–Zn nearest across (its joined cell's furthest atom, of Zn, moved 0.68 Å; less sure, for a rearranged bare slab)", "in the same DFT with PbZrO₃ ending in Pb₄O₄, Zr₄O₄ at 1.9 Å, O₄ at 2.3 Å, which ranks 0.35 J/m² behind: valence offset −1.82 eV, conduction offset −0.32 eV, dipole −1.39 eV and work of separation 0.68 J/m², with a bare ionisation energy of 5.61 eV for PbZrO₃ and O–Zn nearest across (its joined cell's furthest atom, of Zn, moved 0.57 Å; less sure, for a rearranged bare slab)", "another pair of endings ties with the first, in this ranking or in the potential's alone, so its values could have come first"], "bonding": "shortest distance across 1.91 Å (O–Zn, the film's atom first); contacts within 1.17 times their covalent radii and 0.7 Å of both atoms' shortest: O–Zn 2.7 per nm² at 1.91–1.93 Å, Zr–Te 5.4 per nm² at 3.15–3.17 Å", "structure": {"cell_A": [[4.303, 4.303, 0.0], [-8.606, 8.606, 0.0], [0.0, 0.0, 53.76]], "symbols": "Zn Te Te Zn Zn Te Te Zn Zn Te Te Zn Zn Te Te Zn Zn Te Te Zn Zn Te Te Zn Zn Te Te Zn Zn Te Te Zn Zn Te Te Zn Zn Te Te Zn Zn Te Te Zn Zn Te Te Zn Pb Pb Pb Pb O O O O O O O O Zr Zr Zr Zr O O O O Pb Pb Pb Pb O O O O O O O O Zr Zr Zr Zr O O O O Pb Pb Pb Pb O O O O O O O O Zr Zr Zr Zr O O O O Pb Pb Pb Pb O O O O O O O O Zr Zr Zr Zr O O O O Pb Pb Pb Pb O O O O O O O O Zr Zr Zr Zr O O O O Pb Pb Pb Pb O O O O O O O O Zr Zr Zr Zr O O O O", "substrate_atoms": 48, "positions_from_the_learned_potential_A": [[-4.31, 4.31, 6.65], [0.0, 6.18, 6.69], [0.0, 2.44, 6.7], [-2.15, 6.45, 8.29], [-2.15, 2.15, 8.29], [-2.16, 4.3, 9.83], [2.17, 4.3, 9.82], [-4.3, 4.3, 11.35], [0.0, 4.3, 11.35], [0.0, 6.45, 12.87], [0.0, 2.15, 12.87], [-2.15, 6.45, 14.39], [-2.15, 2.15, 14.39], [-2.15, 4.3, 15.91], [2.15, 4.3, 15.91], [-4.3, 4.3, 17.44], [0.0, 4.3, 17.44], [0.01, 6.44, 18.95], [-0.01, 2.16, 18.95], [-2.15, 6.46, 20.45], [-2.15, 2.15, 20.49], [-2.36, 4.32, 21.98], [2.37, 4.28, 22.0], [-0.0, 4.35, 22.89], [-0.0, 0.01, 6.65], [-4.3, 10.48, 6.69], [-4.3, 6.74, 6.7], [-6.45, 10.76, 8.29], [-6.45, 6.46, 8.29], [-6.47, 8.61, 9.83], [-2.14, 8.61, 9.82], [-8.61, 8.61, 11.35], [-4.3, 8.61, 11.35], [-4.3, 10.76, 12.87], [-4.3, 6.45, 12.87], [2.15, 2.15, 14.39], [-6.45, 6.45, 14.39], [-6.45, 8.61, 15.91], [-2.15, 8.61, 15.91], [-8.61, 8.61, 17.44], [-4.3, 8.61, 17.44], [-4.3, 10.74, 18.96], [-4.31, 6.47, 18.95], [2.14, 2.15, 20.46], [-2.16, 10.75, 20.48], [-6.69, 8.61, 21.99], [-1.93, 8.59, 21.98], [-4.31, 8.57, 22.84], [-4.91, 10.6, 47.05], [-3.75, 6.51, 47.05], [-0.13, 1.52, 47.05], [0.08, 6.98, 47.05], [-2.02, 8.01, 47.11], [-6.63, 9.11, 47.11], [-2.73, 4.4, 47.11], [2.68, 4.1, 47.11], [-4.33, 8.56, 45.41], [2.13, 6.4, 45.42], [-0.03, 4.25, 45.32], [-2.18, 10.71, 45.33], [-2.05, 4.2, 45.19], [1.99, 4.3, 45.19], [-6.43, 8.42, 45.19], [-2.22, 8.69, 45.19], [-2.58, 6.26, 45.0], [-6.08, 10.85, 44.99], [0.12, 0.35, 44.99], [-0.17, 8.15, 44.99], [-4.71, 10.56, 43.11], [-3.95, 6.55, 43.11], [-0.17, 1.73, 43.11], [0.11, 6.78, 43.11], [-2.54, 8.46, 43.13], [-6.11, 8.64, 43.13], [-2.27, 3.89, 43.13], [2.22, 4.62, 43.13], [-6.3, 10.76, 41.36], [-2.36, 6.35, 41.36], [-0.08, 8.36, 41.35], [0.03, 0.13, 41.36], [2.03, 4.19, 41.11], [-2.08, 4.31, 41.11], [-2.12, 8.66, 41.11], [-6.54, 8.45, 41.11], [-0.03, 4.25, 40.95], [-2.18, 10.71, 40.95], [-4.33, 8.55, 40.76], [2.13, 6.4, 40.76], [-4.6, 10.4, 39.11], [-4.06, 6.71, 39.11], [-0.35, 1.85, 39.11], [0.28, 6.67, 39.11], [-2.06, 8.16, 39.11], [-6.59, 8.95, 39.11], [-2.55, 4.36, 39.11], [2.5, 4.14, 39.11], [-4.33, 8.55, 37.46], [2.13, 6.4, 37.46], [-0.03, 4.25, 37.26], [-2.18, 10.71, 37.27], [-2.08, 4.31, 37.1], [2.03, 4.19, 37.1], [-6.54, 8.46, 37.1], [-2.12, 8.66, 37.1], [-2.36, 6.35, 36.86], [-6.29, 10.76, 36.86], [0.03, 0.14, 36.86], [-0.08, 8.36, 36.86], [-4.68, 10.55, 35.09], [-3.99, 6.57, 35.09], [-0.2, 1.77, 35.09], [0.14, 6.73, 35.09], [-2.61, 8.55, 35.09], [-6.04, 8.56, 35.09], [-2.19, 3.81, 35.09], [2.14, 4.69, 35.09], [-6.3, 10.76, 33.33], [-2.36, 6.35, 33.33], [-0.08, 8.36, 33.32], [0.03, 0.13, 33.33], [2.03, 4.19, 33.08], [-2.08, 4.31, 33.08], [-2.12, 8.66, 33.08], [-6.54, 8.45, 33.08], [-0.03, 4.25, 32.93], [-2.18, 10.71, 32.92], [-4.33, 8.55, 32.73], [2.13, 6.4, 32.73], [-4.6, 10.4, 31.08], [-4.06, 6.71, 31.08], [-0.35, 1.85, 31.08], [0.28, 6.67, 31.08], [-2.06, 8.16, 31.08], [-6.59, 8.95, 31.08], [-2.55, 4.36, 31.08], [2.5, 4.14, 31.08], [-4.33, 8.55, 29.43], [2.13, 6.4, 29.43], [-0.05, 4.22, 29.28], [-2.2, 10.7, 29.25], [-2.17, 4.32, 29.05], [1.95, 4.21, 29.11], [-6.52, 8.43, 29.1], [-2.05, 8.63, 29.07], [-2.32, 6.38, 28.8], [-6.33, 10.77, 28.83], [0.04, 0.11, 28.79], [-0.04, 8.46, 28.86], [-4.68, 10.63, 27.13], [-3.93, 6.54, 26.94], [-0.16, 1.8, 27.13], [-0.17, 6.37, 26.59], [-2.57, 8.63, 27.04], [-6.06, 8.57, 27.05], [-1.96, 4.04, 27.03], [2.1, 4.55, 27.05], [-6.36, 10.77, 25.31], [-2.18, 6.37, 25.36], [-0.05, 8.48, 25.3], [0.03, 0.07, 25.35], [2.2, 4.23, 25.11], [-2.26, 4.1, 25.1], [-2.15, 8.79, 25.11], [-6.52, 8.53, 25.13], [-0.0, 4.31, 24.84], [-6.44, 6.48, 25.03], [-4.29, 8.58, 24.76], [2.07, 6.39, 24.97]], "relaxed_positions_A": [[-4.31, 4.31, 6.65], [0.0, 6.18, 6.69], [0.0, 2.44, 6.7], [-2.15, 6.45, 8.29], [-2.15, 2.15, 8.29], [-2.16, 4.3, 9.83], [2.17, 4.3, 9.82], [-4.3, 4.3, 11.35], [0.0, 4.3, 11.35], [0.0, 6.45, 12.87], [0.0, 2.15, 12.87], [-2.15, 6.45, 14.39], [-2.15, 2.15, 14.39], [-2.15, 4.3, 15.91], [2.15, 4.3, 15.91], [-4.3, 4.3, 17.44], [0.0, 4.3, 17.44], [0.01, 6.44, 18.95], [-0.0, 2.16, 18.95], [-2.15, 6.46, 20.44], [-2.14, 2.16, 20.49], [-2.35, 4.33, 21.98], [2.35, 4.29, 22.0], [-0.0, 4.36, 22.94], [-0.0, 0.01, 6.65], [-4.3, 10.48, 6.69], [-4.3, 6.74, 6.7], [-6.45, 10.76, 8.29], [-6.45, 6.46, 8.29], [-6.47, 8.61, 9.83], [-2.14, 8.61, 9.82], [-8.61, 8.61, 11.35], [-4.3, 8.61, 11.35], [-4.3, 10.76, 12.87], [-4.3, 6.45, 12.87], [2.15, 2.15, 14.39], [-6.45, 6.45, 14.39], [-6.45, 8.61, 15.91], [-2.15, 8.61, 15.91], [-8.61, 8.61, 17.44], [-4.3, 8.61, 17.44], [-4.3, 10.75, 18.95], [-4.31, 6.47, 18.95], [2.15, 2.15, 20.46], [-2.16, 10.76, 20.48], [-6.68, 8.61, 21.99], [-1.93, 8.6, 21.99], [-4.31, 8.57, 22.88], [-4.9, 10.6, 47.07], [-3.75, 6.5, 47.07], [-0.13, 1.52, 47.06], [0.08, 6.98, 47.07], [-2.02, 8.0, 47.12], [-6.62, 9.1, 47.12], [-2.73, 4.4, 47.12], [2.68, 4.1, 47.12], [-4.32, 8.55, 45.43], [2.13, 6.4, 45.43], [-0.02, 4.24, 45.34], [-2.17, 10.71, 45.34], [-2.04, 4.2, 45.21], [2.0, 4.3, 45.21], [-6.43, 8.42, 45.21], [-2.22, 8.69, 45.21], [-2.58, 6.26, 45.01], [-6.08, 10.85, 45.0], [0.12, 0.35, 45.01], [-0.17, 8.15, 45.01], [-4.7, 10.56, 43.12], [-3.95, 6.55, 43.13], [-0.17, 1.72, 43.12], [0.11, 6.78, 43.13], [-2.53, 8.46, 43.15], [-6.11, 8.64, 43.15], [-2.27, 3.88, 43.15], [2.22, 4.61, 43.15], [-6.29, 10.76, 41.38], [-2.36, 6.35, 41.37], [-0.08, 8.36, 41.37], [0.03, 0.13, 41.37], [2.03, 4.19, 41.13], [-2.08, 4.31, 41.13], [-2.11, 8.66, 41.13], [-6.54, 8.45, 41.13], [-0.02, 4.25, 40.97], [-2.18, 10.71, 40.96], [-4.32, 8.55, 40.77], [2.13, 6.4, 40.77], [-4.6, 10.4, 39.12], [-4.05, 6.71, 39.12], [-0.34, 1.85, 39.12], [0.28, 6.66, 39.12], [-2.06, 8.16, 39.12], [-6.59, 8.95, 39.12], [-2.55, 4.36, 39.12], [2.51, 4.13, 39.12], [-4.32, 8.55, 37.48], [2.13, 6.4, 37.47], [-0.02, 4.25, 37.27], [-2.18, 10.71, 37.28], [-2.08, 4.31, 37.12], [2.03, 4.19, 37.12], [-6.54, 8.45, 37.12], [-2.11, 8.66, 37.12], [-2.36, 6.35, 36.87], [-6.29, 10.76, 36.87], [0.03, 0.13, 36.87], [-0.08, 8.36, 36.88], [-4.67, 10.55, 35.11], [-3.98, 6.57, 35.11], [-0.2, 1.77, 35.11], [0.14, 6.73, 35.11], [-2.61, 8.55, 35.11], [-6.04, 8.56, 35.11], [-2.19, 3.8, 35.11], [2.14, 4.69, 35.11], [-6.29, 10.76, 33.35], [-2.36, 6.35, 33.34], [-0.08, 8.36, 33.34], [0.03, 0.13, 33.34], [2.03, 4.19, 33.1], [-2.08, 4.31, 33.1], [-2.11, 8.66, 33.1], [-6.54, 8.45, 33.1], [-0.02, 4.25, 32.94], [-2.18, 10.71, 32.93], [-4.32, 8.55, 32.74], [2.13, 6.4, 32.74], [-4.6, 10.4, 31.09], [-4.05, 6.71, 31.1], [-0.34, 1.85, 31.09], [0.28, 6.66, 31.09], [-2.06, 8.16, 31.09], [-6.59, 8.95, 31.09], [-2.55, 4.36, 31.09], [2.51, 4.13, 31.09], [-4.32, 8.55, 29.45], [2.13, 6.4, 29.44], [-0.05, 4.22, 29.29], [-2.2, 10.7, 29.27], [-2.16, 4.31, 29.07], [1.96, 4.2, 29.12], [-6.52, 8.43, 29.12], [-2.05, 8.63, 29.09], [-2.32, 6.38, 28.81], [-6.32, 10.77, 28.85], [0.05, 0.12, 28.82], [-0.04, 8.45, 28.87], [-4.67, 10.63, 27.14], [-3.94, 6.54, 26.97], [-0.16, 1.81, 27.14], [-0.17, 6.39, 26.65], [-2.57, 8.62, 27.06], [-6.06, 8.57, 27.08], [-1.97, 4.0, 27.05], [2.1, 4.56, 27.08], [-6.37, 10.77, 25.32], [-2.18, 6.35, 25.38], [-0.06, 8.48, 25.34], [0.03, 0.07, 25.37], [2.2, 4.23, 25.14], [-2.25, 4.1, 25.12], [-2.15, 8.79, 25.14], [-6.52, 8.54, 25.16], [-0.01, 4.3, 24.87], [-6.44, 6.47, 25.03], [-4.29, 8.58, 24.79], [2.06, 6.39, 24.97]], "largest_force_eV_per_A": 0.054}, "notes_on_the_results": {"warnings": ["ZnTe's bare levels, and so the dipole, are those of its partly filled plane, and may be far from a real surface's. So may the line-up, where the crystals hardly bond.", "In the slab of PbZrO₃, the elements' potentials have shifted from the bulk's by amounts that differ by 0.31 eV, and their mean places its edges.", "Alone, the slab of ZnTe has rearranged, moving an atom of Zn by 1.4 Å. Its bare levels are that slab's, and the work is measured against it."]}, "run_times": ["structure search with the learned potential PET-MAD and D3 (168 atoms): 717 s on 16 vCPUs (Intel Xeon).", "r²SCAN+rVV10 potentials and edges of a bulk crystal in our DFT code, 2 runs (2 to 40 atoms): 4 to 16 s each on 16 vCPUs (AMD EPYC, Intel Xeon).", "HSE06 band edges of a bulk crystal in our DFT code (2 atoms): 26 s on 16 vCPUs (Intel Xeon).", "HSE06 band edges of a bulk crystal in our DFT code (40 atoms): 50 s on 60 vCPUs (AMD EPYC).", "r²SCAN+rVV10 relaxation of a slab in our DFT code, 7 runs (48 to 168 atoms): 46 to 990 s each on 16 vCPUs (AMD EPYC, Intel Xeon).", "r²SCAN+rVV10 single point of a slab in our DFT code, 7 runs (48 to 168 atoms): 34 to 423 s each on 16 vCPUs (AMD EPYC, Intel Xeon)."]}